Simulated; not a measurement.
{"subject": "Diffusion of Mo in place of Al, with one Al vacancy, along the Σ3 (112)[1-10] symmetric tilt boundary of IrAl (CsCl type)", "series": ["Vacancies, alone or with a guest, diffusing along the Σ3 (112)[1-10] symmetric tilt boundary of IrAl (CsCl type), in which the moving element changes", "Diffusion of Mo in place of Al, with one Al vacancy, along grain boundaries of IrAl (CsCl type), in which the boundary changes"], "method": "Plane-wave PAW r²SCAN, at a cutoff of 570 eV, with no spin–orbit coupling, zero-point energy, tunnelling or entropy. The periodic cell has 160 sites and one defect, 9.9 Å from its images. Its size is fixed, as are the atoms at its second boundary, 12.4 Å away. The perfect crystal's cell has 128 sites, and meshes that are about as dense. A learned potential proposed the defect's forms and the hops between them, some of several atoms at once, within about 4.5 Å of the boundary. An optimiser of ours then relaxed on r²SCAN's forces the forms that might be lowest, and the forms and saddles of the lowest routes, aiming at 0.03 eV/Å, on 4 k-points and with a Gaussian smearing of 0.25 eV. Those runs had no spin. It passed by those of the host's hops that the potential, corrected by the case's DFT results, put about 0.3 eV or more under their route's top. Hops in which atoms pass from site to site in a ring round the cell, or that take an antisite about half its width from the rest of the defect, were left out. Each relaxed hop was traced from end to end, in steps that move no atom by more than about 1 Å, so a short one may have no points but its ends and its top. No frequencies were calculated. Each energy is a single point on 27 k-points, with a search for lower electronic states, extrapolated from a smearing of 0.15 eV. There the program solves a few k-points and interpolates to the rest, and the search's trials take a coarser mesh. The other methods are such single points on r²SCAN's deciding structures, on 27 k-points, scaled to their own volume of IrAl: PBEsol (330 eV, lengths × 0.9984) and RPBE (330 eV, lengths × 1.0128). Lengths, charges and moments are r²SCAN's. A route is a chain of hops that carries Mo on without end, at least partly along the named direction, and its migration barrier is its highest point over that defect's lowest form. A guest and its vacancy or extra atom travel together, within about half the cell's width, so routes on which they part are left out. Of the host's atoms only Al was sent from site to site, so forms and routes with antisites weren't sought, though any that turned up count. They could raise or lower the barrier. Each migration barrier counts from the lowest state in its own cell, so where the boundary binds the mover it can have a higher one than the crystal and still carry more.", "known_errors": "In random cases without a gap, a second search, twice as hard and on another potential, changed the easiest direction's value by 0.03 eV on average (2% of the mean value), and by over 0.1 eV in 4 of 32, and the other direction's by 0.02 eV on average (1% of the mean value), and by over 0.1 eV in 3 of 32. In tests, mostly of metals' grain boundaries, a new search in a cell of about twice the area changed the easiest direction's value by 0.15 eV on average (8% of the mean value), and by over 0.1 eV in 7 of 12, and the other direction's by 0.13 eV on average (6% of the mean value), and by over 0.1 eV in 3 of 11. One ordered boundary or interface at 0 K isn't a real one, which is more disordered and has many routes. Perfect IrAl is barely stable against vacancies, and in r²SCAN slightly unstable. ", "lab_check": "Too few measurements could be compared to pass or fail our migration barriers in conducting compounds. The mean error of r²SCAN was 1.56 eV for 3 loosely measured activation energies of guests in films of TiN (205% of their size, with all of ours too high). Such measurements disagree widely, and a film may have open gaps between its grains.", "clean_boundary": {"method": "r²SCAN", "crystal": "CsCl type", "sigma": 3, "disorientation_deg": 60.0, "energy_J_m2": 0.603, "excess_volume_A": 0.17, "work_of_separation_J_m2": 4.16, "roomiest_hole_radius_A": 1.9, "roomiest_hole_radius_in_the_bulk_A": 1.67, "repeat_in_coincidence_cells": 1, "found_by": "A search of 1,282 trials on interatomic potentials, ranked by the learned PET-MAD, varied the grains' slide, the boundary's number of atoms and its repeat, at the crystal's composition. r²SCAN relaxed the lowest candidates, and this is the lowest of those that ended soundly, or the simplest that ties with it."}, "doubts": ["Some of these results are doubtful; see the notes after them."], "in_the_perfect_crystal": [{"defect": "Mo in place of Al, with one Al vacancy", "searched": {"PET-MAD": {"starts": 20, "forms": 5, "paths": 5}, "r²SCAN": {"forms": 4, "paths": 1}}, "forms": [{"form": "A", "Mo": {"neighbours_A": {"Ir": [2.57, 2.57, 2.57, 2.57, 2.66, 2.66, 2.66, 2.66], "Al": [3.0, 3.0, 3.0, 3.0, 3.1]}, "next_atom_beyond_those_A": 4.16, "Voronoi_volume_A3": 14.0, "from_the_nearest_Al_site_A": 0.08, "Bader_charge_e": 1.04, "moment_muB": 0.97}, "emptiest_Al_site_before_it_was_emptied": {"neighbours_A": {"Ir": [2.59, 2.59, 2.59, 2.59, 2.59, 2.59, 2.59, 2.59], "Al": [2.99, 2.99, 2.99, 2.99, 2.99, 2.99]}, "next_atom_beyond_those_A": 4.23, "Voronoi_volume_A3": 13.4}, "nearest_atom_to_that_site_now_A": 2.59, "Mo_to_that_A": 2.91, "over_the_lowest_form_eV": {"r²SCAN": 0.0}}], "main_hops": [{"hop": 1, "between_forms": ["A", "A"], "atoms_that_move_A": [["Mo", 2.84]], "Mo_at_the_top": {"neighbours_A": {"Ir": [2.4, 2.4, 2.41, 2.41]}, "next_atom_beyond_those_A": 3.3, "Voronoi_volume_A3": 18.2, "Bader_charge_e": 1.0, "moment_muB": 1.42}, "top_over_its_two_ends_eV": {"r²SCAN": [3.76, 3.76]}, "top_over_the_lowest_form_eV": {"r²SCAN": 3.76}}], "lowest_route_in_any_direction": {"hops_in_a_repeat": 5, "repeat_A": 2.99, "highest_hop": 1, "migration_barrier_eV": {"r²SCAN": 3.76, "PBEsol": 3.75, "RPBE": 3.37}}}], "at_the_boundary": [{"defect": "Mo in place of Al, with one Al vacancy", "searched": {"PET-MAD": {"starts": 76, "forms": 60, "paths": 143}, "r²SCAN": {"forms": 24, "paths": 17, "further_tops_looked_at": 1}}, "forms": [{"form": "A", "Mo": {"height_A": 0.04, "neighbours_A": {"Ir": [2.54, 2.64, 2.65, 2.65, 2.67, 2.68, 2.69, 2.71], "Al": [2.93, 2.93, 3.0, 3.01, 3.16, 3.19]}, "next_atom_beyond_those_A": 4.06, "Voronoi_volume_A3": 14.3, "from_the_nearest_Al_site_A": 0.14, "Bader_charge_e": 1.08}, "emptiest_Al_site_before_it_was_emptied": {"height_A": 1.33, "neighbours_A": {"Ir": [2.58, 2.58, 2.58, 2.58, 2.61, 2.65, 2.65], "Al": [2.67, 2.95, 2.95, 2.98, 3.03, 3.03]}, "next_atom_beyond_those_A": 3.73, "Voronoi_volume_A3": 13.9}, "nearest_atom_to_that_site_now_A": 2.34, "Mo_to_that_A": 4.37, "over_the_lowest_form_eV": {"r²SCAN": 0.0}}, {"form": "B", "Mo": {"height_A": 0.05, "neighbours_A": {"Ir": [2.52, 2.59, 2.64, 2.64, 2.66, 2.68, 2.69, 2.7], "Al": [2.93, 2.98, 3.04, 3.12, 3.18]}, "next_atom_beyond_those_A": 4.07, "Voronoi_volume_A3": 14.5, "from_the_nearest_Al_site_A": 0.12, "Bader_charge_e": 1.11}, "emptiest_Al_site_before_it_was_emptied": {"height_A": 1.33, "neighbours_A": {"Ir": [2.58, 2.58, 2.58, 2.58, 2.61, 2.65, 2.65], "Al": [2.67, 2.95, 2.95, 2.98, 3.03, 3.03]}, "next_atom_beyond_those_A": 3.73, "Voronoi_volume_A3": 13.9}, "nearest_atom_to_that_site_now_A": 2.38, "Mo_to_that_A": 2.93, "over_the_lowest_form_eV": {"r²SCAN": 0.07}}, {"form": "C", "Mo": {"height_A": 1.13, "neighbours_A": {"Ir": [2.56, 2.67, 2.68, 2.68, 2.69, 2.7, 2.77], "Al": [2.56, 2.92, 2.96, 3.07, 3.08, 3.12]}, "next_atom_beyond_those_A": 3.46, "Voronoi_volume_A3": 14.5, "from_the_nearest_Al_site_A": 0.23, "Bader_charge_e": 0.67, "moment_muB": 1.25}, "emptiest_Al_site_before_it_was_emptied": {"height_A": 2.49, "neighbours_A": {"Ir": [2.55, 2.55, 2.58, 2.6, 2.62, 2.62, 2.63, 2.63], "Al": [2.95, 2.95, 3.01, 3.01, 3.02, 3.06]}, "next_atom_beyond_those_A": 4.23, "Voronoi_volume_A3": 13.5}, "nearest_atom_to_that_site_now_A": 2.55, "Mo_to_that_A": 5.38, "over_the_lowest_form_eV": {"r²SCAN": 0.69}}, {"form": "D", "Mo": {"height_A": 1.13, "neighbours_A": {"Ir": [2.5, 2.62, 2.62, 2.69, 2.72, 2.74, 2.78], "Al": [2.55, 2.96, 3.05, 3.09]}, "next_atom_beyond_those_A": 3.17, "Voronoi_volume_A3": 15.1, "from_the_nearest_Al_site_A": 0.26, "Bader_charge_e": 0.76, "moment_muB": 0.98}, "emptiest_Al_site_before_it_was_emptied": {"height_A": 0.0, "neighbours_A": {"Ir": [2.59, 2.59, 2.66, 2.66, 2.67, 2.67, 2.67, 2.67], "Al": [3.03, 3.03, 3.03, 3.03, 3.06, 3.06]}, "next_atom_beyond_those_A": 4.23, "Voronoi_volume_A3": 14.3}, "nearest_atom_to_that_site_now_A": 2.59, "Mo_to_that_A": 2.81, "over_the_lowest_form_eV": {"r²SCAN": 0.93}}, {"form": "E", "Mo": {"height_A": 0.98, "neighbours_A": {"Ir": [2.46, 2.59, 3.05, 3.05, 3.09, 3.09], "Al": [2.67, 2.67, 2.71, 2.72, 2.73, 2.79]}, "next_atom_beyond_those_A": 3.31, "Voronoi_volume_A3": 15.6, "from_the_nearest_Al_site_A": 2.47, "Bader_charge_e": 0.13, "moment_muB": 0.82}, "antisites": ["Ir on Al, 3.7 Å from the empty site", "Mo on Ir, 2.7 Å from the empty site"], "atoms_between_sites": ["Ir"], "element_of_the_empty_site": "Ir", "emptiest_Al_site_before_it_was_emptied": {"height_A": 1.33, "neighbours_A": {"Ir": [2.58, 2.58, 2.58, 2.58, 2.61, 2.65, 2.65], "Al": [2.67, 2.95, 2.95, 2.98, 3.03, 3.03]}, "next_atom_beyond_those_A": 3.73, "Voronoi_volume_A3": 13.9}, "nearest_atom_to_that_site_now_A": 0.89, "Mo_to_that_A": 3.44, "host_atoms_well_off_their_sites": 2, "over_the_lowest_form_eV": {"r²SCAN": 1.62}}, {"form": "F", "Mo": {"height_A": 1.02, "neighbours_A": {"Ir": [2.45, 2.7, 2.89, 2.89, 3.08, 3.25, 3.25], "Al": [2.63, 2.69, 2.69, 2.73, 2.73, 2.85]}, "next_atom_beyond_those_A": 3.75, "Voronoi_volume_A3": 15.4, "from_the_nearest_Al_site_A": 2.36, "Bader_charge_e": 0.12}, "antisites": ["Ir on Al, 2.6 Å from the empty site", "Ir on Al, 3.8 Å from the empty site", "Mo on Ir, 2.7 Å from the empty site"], "element_of_the_empty_site": "Ir", "emptiest_Al_site_before_it_was_emptied": {"height_A": 1.33, "neighbours_A": {"Ir": [2.58, 2.58, 2.58, 2.58, 2.61, 2.65, 2.65], "Al": [2.67, 2.95, 2.95, 2.98, 3.03, 3.03]}, "next_atom_beyond_those_A": 3.73, "Voronoi_volume_A3": 13.9}, "nearest_atom_to_that_site_now_A": 0.55, "Mo_to_that_A": 2.87, "host_atoms_well_off_their_sites": 2, "over_the_lowest_form_eV": {"r²SCAN": 1.91}}], "main_hops": [{"hop": 1, "between_forms": ["F", "E"], "atoms_that_move_A": [["Mo", 2.02]], "Mo_at_the_top": {"height_A": 0.21, "neighbours_A": {"Ir": [2.39, 2.47, 2.79, 2.8], "Al": [2.64, 2.64, 2.73]}, "next_atom_beyond_those_A": 3.09, "Voronoi_volume_A3": 16.3, "Bader_charge_e": 0.4, "moment_muB": 1.11}, "top_over_its_two_ends_eV": {"r²SCAN": [0.79, 1.08]}, "top_over_the_lowest_form_eV": {"r²SCAN": 2.7}}, {"hop": 2, "between_forms": ["B", "D"], "atoms_that_move_A": [["Mo", 2.71]], "Mo_at_the_top": {"height_A": 0.52, "neighbours_A": {"Ir": [2.39, 2.48, 2.5, 2.71], "Al": [2.49]}, "next_atom_beyond_those_A": 3.19, "Voronoi_volume_A3": 18.2, "Bader_charge_e": 0.73, "moment_muB": 1.14}, "top_over_its_two_ends_eV": {"r²SCAN": [2.74, 1.87]}, "top_over_the_lowest_form_eV": {"r²SCAN": 2.81}}, {"hop": 3, "between_forms": ["C", "D"], "atoms_that_move_A": [["Al", 2.89]], "Al_at_the_top": {"height_A": 1.22, "neighbours_A": {"Ir": [2.32, 2.33, 2.35, 2.39]}, "next_atom_beyond_those_A": 3.05, "Voronoi_volume_A3": 17.9, "Bader_charge_e": 2.15, "moment_muB": -0.0}, "top_over_its_two_ends_eV": {"r²SCAN": [2.11, 1.87]}, "top_over_the_lowest_form_eV": {"r²SCAN": 2.81}}], "lowest_route_along_[1-10]": {"hops_in_a_repeat": 6, "repeat_A": {"[1-10]": 4.23, "[11-1]": 0.0}, "highest_hop": 2, "migration_barrier_eV": {"r²SCAN": 2.81, "PBEsol": 3.0, "RPBE": 2.7}}, "lowest_route_along_[11-1]": {"hops_in_a_repeat": 18, "repeat_A": {"[1-10]": 0.0, "[11-1]": 5.19}, "highest_hop": 3, "migration_barrier_eV": {"r²SCAN": 2.81, "PBEsol": 2.97, "RPBE": 2.62}}}], "result": {"in the perfect crystal": {"migration_barrier_eV": {"r²SCAN": 3.76, "PBEsol": 3.75, "RPBE": 3.37}}, "along [1-10]": {"migration_barrier_eV": {"r²SCAN": 2.81, "PBEsol": 3.0, "RPBE": 2.7}}, "along [11-1]": {"migration_barrier_eV": {"r²SCAN": 2.81, "PBEsol": 2.97, "RPBE": 2.62}}, "segregation_energy_eV_negative_if_bound": {"r²SCAN": -0.57, "PBEsol": -0.72, "RPBE": -0.62}, "easiest_top_over_the_lowest_state_in_the_perfect_crystal_eV": {"r²SCAN": 2.23, "PBEsol": 2.25, "RPBE": 2.01}, "easiest_direction_less_the_perfect_crystal_eV": {"r²SCAN": -0.95, "PBEsol": -0.79, "RPBE": -0.74}, "agreement": "The methods agree on the sign. In r²SCAN, PBEsol and RPBE the migration barrier is lower along the boundary. They span 0.21 eV, or 22% of the largest.", "with_the_segregation_energy_counted": {"about": "That difference plus the segregation energy is the change in the activation energy of the flux that this defect carries, while it's dilute and in equilibrium with the perfect crystal. A strongly bound one soon fills its sites, and then gains less. Another defect may carry more.", "easiest_direction_less_the_perfect_crystal_eV": {"r²SCAN": -1.52, "PBEsol": -1.51, "RPBE": -1.36}, "agreement": "The methods agree on the sign. In r²SCAN, PBEsol and RPBE that flux has a lower activation energy along the boundary. They span 0.16 eV, or 11% of the largest."}, "log10_rates": {"about": "The common logarithm of (kT/h) exp(−E/kT), per second, with that migration barrier as E. The prefactor is assumed, and entropies and correlation are left out, so it may be off by a few powers of ten. It's for a defect that is already there.", "at_100_C": {"easiest direction": {"r²SCAN": -25.1, "PBEsol": -27.2, "RPBE": -22.5, "spread": 4.7}, "perfect crystal": {"r²SCAN": -37.9, "PBEsol": -37.8, "RPBE": -32.6, "spread": 5.3}}, "at_400_C": {"easiest direction": {"r²SCAN": -7.9, "PBEsol": -9.1, "RPBE": -6.5, "spread": 2.6}, "perfect crystal": {"r²SCAN": -15.0, "PBEsol": -14.9, "RPBE": -12.1, "spread": 2.9}}}}, "structures": {"of": "Mo in place of Al, with one Al vacancy, at the boundary, relaxed in r²SCAN", "cell_A": [[8.4672, 5.1851, 0.0], [-8.4672, 5.1851, 0.0], [0.0, 0.0, 24.7844]], "boundary_at_z_A": 12.39, "symbols": "Ir Ir Ir Ir Ir Ir Ir Ir Ir Ir Ir Ir Al Al Al Al Al Al Al Al Al Al Al Al Ir Ir Ir Ir Ir Ir Ir Ir Ir Ir Ir Ir Ir Ir Ir Ir Ir Ir Ir Ir Ir Ir Ir Ir Ir Ir Ir Ir Ir Ir Ir Ir Ir Ir Ir Ir Ir Ir Ir Ir Ir Ir Ir Ir Ir Ir Ir Ir Ir Ir Ir Ir Ir Ir Ir Ir Ir Ir Ir Ir Ir Ir Ir Ir Ir Ir Ir Ir Al Al Al Al Al Al Al Al Al Al Al Al Al Al Al Al Al Al Al Al Al Al Al Al Al Al Al Al Al Al Al Al Al Al Al Al Al Al Al Al Al Al Al Al Al Al Al Al Al Al Al Al Al Al Al Al Al Al Al Al Al Al Al Al Al Al Mo", "lowest_form_A": [[-2.12, 6.96, 0.0], [-4.23, 8.66, 1.37], [-4.23, 8.66, 23.42], [2.12, 1.78, 0.0], [0.0, 3.48, 1.37], [0.0, 3.48, 23.42], [2.12, 6.96, 0.0], [0.0, 8.66, 1.37], [0.0, 8.66, 23.42], [6.35, 6.96, 0.0], [4.23, 8.66, 1.37], [4.23, 8.66, 23.42], [-2.12, 9.56, 0.0], [-4.23, 6.09, 1.33], [-4.23, 6.09, 23.45], [2.12, 4.37, 0.0], [0.0, 0.9, 1.33], [0.0, 0.9, 23.45], [2.12, 9.56, 0.0], [0.0, 6.09, 1.33], [0.0, 6.09, 23.45], [6.35, 9.56, 0.0], [4.23, 6.09, 1.33], [4.23, 6.09, 23.45], [-2.12, 5.21, 2.52], [-4.24, 6.93, 3.78], [-2.12, 8.66, 4.97], [-4.24, 5.2, 6.19], [-2.1, 6.93, 7.38], [-4.25, 8.64, 8.63], [-2.12, 10.39, 9.87], [-4.18, 6.87, 11.05], [-1.98, 8.54, 12.42], [-4.17, 6.86, 13.74], [-2.13, 10.32, 14.9], [-4.24, 8.62, 16.13], [-2.11, 6.89, 17.38], [-4.24, 5.17, 18.59], [-2.12, 8.64, 19.8], [-4.24, 6.91, 21.0], [-2.12, 5.2, 22.26], [2.12, 0.02, 2.52], [-0.0, 1.74, 3.78], [2.12, 3.47, 4.98], [-0.01, 0.01, 6.2], [2.1, 1.73, 7.42], [-0.01, 3.46, 8.62], [2.12, 5.2, 9.88], [-0.01, 1.73, 11.04], [1.98, 3.38, 12.42], [-0.0, 1.67, 13.76], [2.12, 5.15, 14.9], [-0.0, 3.42, 16.18], [2.11, 1.71, 17.36], [-0.0, -0.02, 18.58], [2.12, 3.45, 19.8], [-0.0, 1.72, 21.01], [2.12, 0.01, 22.26], [2.12, 5.2, 2.52], [0.0, 6.93, 3.78], [2.12, 8.66, 4.97], [0.01, 5.19, 6.19], [2.13, 6.93, 7.41], [0.01, 8.64, 8.62], [2.11, 10.39, 9.86], [-0.07, 6.89, 11.02], [2.15, 8.6, 12.39], [-0.05, 6.85, 13.76], [2.12, 10.34, 14.92], [0.01, 8.61, 16.17], [2.12, 6.89, 17.36], [0.0, 5.17, 18.59], [2.12, 8.63, 19.8], [0.0, 6.91, 21.01], [2.12, 5.2, 22.26], [6.35, 5.21, 2.52], [4.23, 6.93, 3.77], [6.35, 8.66, 4.97], [4.23, 5.2, 6.2], [6.34, 6.92, 7.41], [4.24, 8.66, 8.6], [6.36, 10.43, 9.77], [4.25, 6.95, 11.03], [6.35, 8.52, 12.51], [4.23, 6.82, 13.73], [6.35, 10.34, 14.96], [4.23, 8.61, 16.17], [6.35, 6.88, 17.38], [4.23, 5.17, 18.58], [6.35, 8.63, 19.81], [4.23, 6.91, 21.01], [6.35, 5.2, 22.26], [-2.12, 7.79, 2.5], [-4.23, 9.52, 3.75], [-2.12, 6.07, 4.96], [-4.24, 7.8, 6.23], [-2.13, 9.52, 7.44], [-4.24, 6.07, 8.63], [-2.16, 7.86, 9.89], [-4.24, 9.43, 13.4], [-2.12, 7.76, 14.91], [-4.24, 6.02, 16.15], [-2.12, 9.48, 17.34], [-4.24, 7.77, 18.56], [-2.12, 6.04, 19.82], [-4.24, 9.51, 21.03], [-2.12, 7.78, 22.29], [2.12, 2.6, 2.5], [0.0, 4.34, 3.75], [2.11, 0.88, 4.98], [-0.0, 2.6, 6.2], [2.12, 4.33, 7.45], [-0.03, 0.86, 8.67], [2.15, 2.65, 9.94], [-0.01, 4.3, 11.05], [2.12, 0.82, 12.39], [0.0, 4.26, 13.74], [2.12, 2.57, 14.87], [-0.01, 0.82, 16.13], [2.12, 4.3, 17.34], [0.0, 2.57, 18.59], [2.12, 0.85, 19.81], [0.0, 4.32, 21.04], [2.12, 2.6, 22.29], [2.12, 7.79, 2.5], [-0.0, 9.52, 3.75], [2.12, 6.06, 4.97], [0.0, 7.79, 6.2], [2.12, 9.52, 7.43], [0.04, 6.05, 8.64], [2.13, 7.78, 9.91], [0.01, 9.49, 11.05], [2.13, 5.98, 12.35], [0.03, 9.46, 13.73], [2.13, 7.74, 14.86], [0.02, 6.01, 16.14], [2.12, 9.49, 17.36], [0.0, 7.76, 18.58], [2.12, 6.04, 19.81], [-0.0, 9.51, 21.04], [2.12, 7.78, 22.29], [6.35, 7.79, 2.49], [4.23, 9.53, 3.74], [6.35, 6.06, 4.97], [4.24, 7.79, 6.2], [6.35, 9.51, 7.39], [4.24, 6.02, 8.7], [6.35, 7.8, 9.91], [4.24, 9.48, 11.04], [6.34, 5.92, 12.35], [4.22, 9.43, 13.72], [6.34, 7.72, 14.92], [4.23, 6.0, 16.12], [6.35, 9.48, 17.38], [4.23, 7.76, 18.59], [6.35, 6.03, 19.82], [4.23, 9.51, 21.04], [6.35, 7.78, 22.29], [-2.12, 5.87, 12.35]], "top_of_the_easiest_route_A": [[-2.12, 6.96, 0.0], [-4.23, 8.66, 1.37], [-4.23, 8.66, 23.42], [2.12, 1.78, 0.0], [0.0, 3.48, 1.37], [0.0, 3.48, 23.42], [2.12, 6.96, 0.0], [0.0, 8.66, 1.37], [0.0, 8.66, 23.42], [6.35, 6.96, 0.0], [4.23, 8.66, 1.37], [4.23, 8.66, 23.42], [-2.12, 9.56, 0.0], [-4.23, 6.09, 1.33], [-4.23, 6.09, 23.45], [2.12, 4.37, 0.0], [0.0, 0.9, 1.33], [0.0, 0.9, 23.45], [2.12, 9.56, 0.0], [0.0, 6.09, 1.33], [0.0, 6.09, 23.45], [6.35, 9.56, 0.0], [4.23, 6.09, 1.33], [4.23, 6.09, 23.45], [-2.12, 5.22, 2.52], [-4.24, 6.95, 3.77], [-2.12, 8.7, 4.95], [-4.24, 5.23, 6.18], [-2.13, 7.0, 7.34], [-4.24, 8.7, 8.6], [-2.13, 10.42, 9.84], [-4.22, 6.92, 11.0], [-2.16, 8.5, 12.38], [-4.22, 6.8, 13.71], [-2.12, 10.24, 14.95], [-4.22, 8.54, 16.18], [-2.11, 6.83, 17.37], [-4.23, 5.12, 18.59], [-2.12, 8.6, 19.81], [-4.23, 6.89, 21.01], [-2.12, 5.18, 22.26], [2.11, 0.03, 2.52], [-0.0, 1.77, 3.78], [2.11, 3.5, 4.98], [-0.0, 0.06, 6.19], [2.11, 1.78, 7.41], [-0.01, 3.52, 8.63], [2.1, 5.24, 9.87], [-0.02, 1.79, 11.05], [2.13, 3.38, 12.42], [-0.01, 1.56, 13.78], [2.11, 5.07, 14.96], [0.01, 3.34, 16.21], [2.13, 1.64, 17.38], [0.0, -0.06, 18.6], [2.12, 3.41, 19.81], [0.0, 1.7, 21.02], [2.12, -0.0, 22.26], [2.12, 5.22, 2.52], [0.0, 6.95, 3.77], [2.11, 8.69, 4.96], [0.0, 5.24, 6.18], [2.11, 6.97, 7.39], [0.01, 8.72, 8.59], [2.13, 10.41, 9.87], [0.08, 7.09, 10.95], [2.16, 8.59, 12.4], [-0.03, 6.76, 13.72], [2.12, 10.26, 14.92], [0.01, 8.55, 16.17], [2.12, 6.84, 17.38], [0.0, 5.12, 18.59], [2.12, 8.6, 19.81], [0.0, 6.89, 21.01], [2.12, 5.18, 22.26], [6.35, 5.22, 2.51], [4.23, 6.95, 3.77], [6.35, 8.68, 4.96], [4.22, 5.23, 6.19], [6.33, 6.96, 7.42], [4.24, 8.7, 8.61], [6.32, 10.51, 9.65], [4.26, 6.94, 11.04], [6.26, 8.29, 12.6], [4.19, 6.76, 13.8], [6.37, 10.25, 14.89], [4.22, 8.55, 16.19], [6.35, 6.83, 17.4], [4.24, 5.12, 18.6], [6.35, 8.6, 19.81], [4.23, 6.89, 21.01], [6.35, 5.18, 22.26], [-2.12, 7.8, 2.49], [-4.24, 9.55, 3.74], [-2.12, 6.1, 4.95], [-4.24, 7.83, 6.18], [-2.12, 9.56, 7.41], [-4.27, 6.12, 8.61], [-2.12, 7.85, 9.88], [-4.26, 9.51, 11.06], [-4.24, 9.38, 13.73], [-2.12, 7.65, 14.85], [-4.21, 5.95, 16.11], [-2.11, 9.42, 17.36], [-4.23, 7.71, 18.59], [-2.12, 6.0, 19.81], [-4.23, 9.48, 21.04], [-2.12, 7.77, 22.29], [2.11, 2.62, 2.5], [-0.0, 4.36, 3.74], [2.11, 0.91, 4.97], [-0.01, 2.65, 6.23], [2.1, 4.38, 7.44], [-0.0, 0.94, 8.67], [2.09, 2.67, 9.94], [2.12, 0.8, 12.39], [0.1, 4.08, 13.83], [2.15, 2.47, 14.87], [0.01, 0.75, 16.15], [2.12, 4.24, 17.37], [0.01, 2.52, 18.61], [2.12, 0.82, 19.82], [0.0, 4.3, 21.04], [2.12, 2.58, 22.29], [2.12, 7.8, 2.49], [-0.0, 9.55, 3.74], [2.12, 6.09, 4.96], [-0.01, 7.84, 6.19], [2.12, 9.56, 7.42], [0.02, 6.1, 8.64], [2.18, 7.84, 9.87], [-0.0, 9.61, 11.05], [2.1, 5.95, 12.38], [-0.0, 9.33, 13.72], [2.09, 7.67, 14.87], [-0.0, 5.95, 16.13], [2.12, 9.44, 17.36], [0.0, 7.71, 18.59], [2.12, 6.0, 19.82], [0.0, 9.48, 21.04], [2.12, 7.77, 22.29], [6.35, 7.8, 2.49], [4.23, 9.54, 3.74], [6.35, 6.09, 4.97], [4.23, 7.82, 6.2], [6.36, 9.55, 7.37], [4.2, 6.09, 8.67], [6.38, 7.91, 9.95], [4.34, 9.55, 11.09], [6.33, 5.82, 12.4], [4.24, 9.39, 13.74], [6.34, 7.64, 14.99], [4.23, 5.94, 16.16], [6.35, 9.44, 17.34], [4.23, 7.72, 18.6], [6.35, 6.0, 19.83], [4.24, 9.48, 21.04], [6.35, 7.77, 22.29], [-1.07, 5.07, 11.87]]}, "notes_on_the_results": {"doubts": ["For Mo in place of Al, with one Al vacancy, at the boundary: in this narrow cell it can travel through its periodic image, by a closed row of displaced atoms or by leaving a part of itself behind, which is no lone defect's route. Such forms, and the hops whose proposed paths do so, were set aside. ", "For Mo in place of Al, with one Al vacancy, at the boundary: its route along [11-1] passes a form with an atom on another element's site, and such routes weren't sought systematically.", "For Mo in place of Al, with one Al vacancy, at the boundary: the final single point at its highest point along [1-10] is magnetic, which lowers it by 0.11 eV in r²SCAN, and it wasn't relaxed in that state.", "For Mo in place of Al, with one Al vacancy, at the boundary: the final single point at its highest point along [11-1] is magnetic, which lowers it by 0.06 eV in r²SCAN, and it wasn't relaxed in that state.", "For Mo in place of Al, with one Al vacancy, in the perfect crystal: the final single point at its lowest form is magnetic, which lowers it by 0.20 eV in r²SCAN, 0.05 eV in PBEsol and 0.08 eV in RPBE, and it wasn't relaxed in that state.", "For Mo in place of Al, with one Al vacancy, in the perfect crystal: the final single point at its highest point in any direction is magnetic, which lowers it by 0.31 eV in r²SCAN, 0.09 eV in PBEsol and 0.16 eV in RPBE, and it wasn't relaxed in that state."]}, "run_times": ["search for forms and paths on the learned potential PET-MAD, 4 runs (159 atoms): 44 to 913 s each on 16 vCPUs (AMD EPYC, AMD EPYC 9755, Intel Xeon).", "force constants on the learned potential PET-MAD, from which DFT's optimiser starts, 15 runs (159 atoms): 38 to 374 s each on 8 vCPUs (AMD EPYC, AMD EPYC 9755, Intel Xeon).", "r²SCAN relaxations of forms, paths and saddles in the DFT code, 17 runs (159 atoms): 12 to 129 s each on one H100.", "search for forms and paths on the learned potential PET-MAD, 17 runs (127 to 159 atoms): 2 to 185 s each on 8 vCPUs (AMD EPYC, AMD EPYC 9755, Intel Xeon).", "r²SCAN single point, with a search for lower electronic states, in the DFT code, 11 runs (127 to 159 atoms): 47 to 92 s each on one H100.", "PBEsol stresses of the perfect crystal, for its lattice, in the DFT code (2 atoms): 8 s on 16 vCPUs (AMD EPYC).", "PBEsol single point, with a search for lower electronic states, in the DFT code, 5 runs (127 to 159 atoms): 19 to 38 s each on one H100.", "RPBE stresses of the perfect crystal, for its lattice, in the DFT code (2 atoms): 8 s on 16 vCPUs (AMD EPYC).", "RPBE single point, with a search for lower electronic states, in the DFT code, 5 runs (127 to 159 atoms): 20 to 31 s each on one H100.", "r²SCAN single point, with a search for lower electronic states, in the DFT code, 2 runs (128 to 160 atoms): 322 to 694 s each on 16 vCPUs (AMD EPYC).", "PBEsol single point, with a search for lower electronic states, in the DFT code, 2 runs (128 to 160 atoms): 93 to 241 s each on 16 vCPUs (AMD EPYC).", "RPBE single point, with a search for lower electronic states, in the DFT code, 2 runs (128 to 160 atoms): 83 to 266 s each on 16 vCPUs (AMD EPYC).", "r²SCAN relaxations of forms, paths and saddles in the DFT code, 4 runs (127 atoms): 361 to 652 s each on 8 vCPUs (AMD EPYC, AMD EPYC 9755, Intel Xeon 6975P-C)."]}